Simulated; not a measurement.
{"formula": "RhPtAl", "space_group": "Pnma", "property": "Bader charges", "method": {"name": "r²SCAN, with Bader's analysis of the density", "program": "our DFT code", "known_error": "In our tests on over 100 crystals, our DFT code's and VASP's mean charges of an element differed by 0.01 e in the median, and by about 0.3 e at most, in perchlorates, where our DFT code's match a calculation with all the electrons."}, "notes": ["A Bader charge is not an oxidation state: in a salt it's usually smaller, and in an alloy it also counts how the atoms share the space.", "Our own script averages the atoms' charges, and gives any maximum of the density on a bond between two like atoms of a non-metal or metalloid to those atoms.", "Electrons between the atoms, as in an electride, count as an atom's unless the density has a maximum there.", "The values leave out spin–orbit coupling."], "caution": "The crystal's structure or ground state is in some doubt; see the notes after the results.", "values": {"mean_charges_e": {"Rh": -0.7, "Pt": -1.47, "Al": 2.18}, "mean_basin_volumes_Å3": {"Rh": 16.8, "Pt": 20.6, "Al": 4.7}}, "structure": {"cell": {"a": 5.332, "b": 4.051, "c": 7.79}, "sites": [["Rh", "4c", 0.0407, 0.25, 0.2185], ["Pt", "4c", 0.1691, 0.25, 0.5675], ["Al", "4c", 0.1837, 0.25, 0.8974]], "relaxed_in": "r²SCAN", "starting_structure": "a guess, made by putting other elements into another crystal's structure, and relaxing or resizing it with learned potentials"}, "ground_state": {"method": "r²SCAN", "program": "our DFT code", "energy_above_hull_meV_per_atom": 9, "magnetic_order": "ferromagnetic"}, "notes_on_the_results": {"notes": ["The remaining notes are on the crystal's structure and ground state.", "DFT often gives a metal weak moments that the real one lacks, so this one's may not be real.", "Spin–orbit coupling takes the ground state's largest spin moment from 0.22 to 0.15 μB."]}, "run_times": {"this_property": ["Our DFT code, r²SCAN single point with Bader charges (12 atoms, 540 k-points, spin-polarised): 36 s on 16 vCPUs (AMD EPYC)."]}}